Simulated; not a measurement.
{"subject": "Diffusion of Mg in place of Si, with one Si vacancy, along the Σ11 (113)[1-10] symmetric tilt boundary of NiSi2 (fluorite)", "series": ["Vacancies, alone or with a guest, diffusing along the Σ11 (113)[1-10] symmetric tilt boundary of NiSi2 (fluorite), in which the moving element changes", "Diffusion of Mg in place of Si, with one Si vacancy, along grain boundaries of NiSi2 (fluorite), in which the boundary changes"], "method": "Plane-wave PAW r²SCAN, at a cutoff of 480 eV, with no spin–orbit coupling, zero-point energy, tunnelling or entropy. The periodic cell has 126 sites and one defect, 8.5 Å from its images. Its size is fixed, as are the atoms at its second boundary, 11.7 Å away. The perfect crystal's cell has 96 sites, and meshes that are about as dense. A learned potential proposed the defect's forms and the hops between them, some of several atoms at once, within about 4.5 Å of the boundary. An optimiser of ours then relaxed on r²SCAN's forces the forms that might be lowest, and the forms and saddles of the lowest routes, aiming at 0.03 eV/Å, on 5 k-points and with a Gaussian smearing of 0.25 eV. Those runs had no spin. It passed by those of the host's hops that the potential, corrected by the case's DFT results, put about 0.3 eV or more under their route's top. Hops in which atoms pass from site to site in a ring round the cell, or that take an antisite about half its width from the rest of the defect, were left out. Each relaxed hop was traced from end to end, in steps that move no atom by more than about 1 Å, so a short one may have no points but its ends and its top. No frequencies were calculated. Each energy is a single point on 35 k-points, with a search for lower electronic states, extrapolated from a smearing of 0.15 eV. There the program solves a few k-points and interpolates to the rest, and the search's trials take a coarser mesh. The other methods are such single points on r²SCAN's deciding structures, on 35 k-points, scaled to their own volume of NiSi2: PBEsol (360 eV, lengths × 1.0007) and RPBE (360 eV, lengths × 1.0174). Lengths, charges and moments are r²SCAN's. A route is a chain of hops that carries Mg on without end, at least partly along the named direction, and its migration barrier is its highest point over that defect's lowest form. A guest and its vacancy or extra atom travel together, within about half the cell's width, so routes on which they part are left out. Of the host's atoms only Si was sent from site to site, so forms and routes with antisites weren't sought, though any that turned up count. They could raise or lower the barrier. Each migration barrier counts from the lowest state in its own cell, so where the boundary binds the mover it can have a higher one than the crystal and still carry more.", "known_errors": "In random cases without a gap, a second search, twice as hard and on another potential, changed the easiest direction's value by 0.03 eV on average (2% of the mean value), and by over 0.1 eV in 4 of 32, and the other direction's by 0.02 eV on average (1% of the mean value), and by over 0.1 eV in 3 of 32. In tests, mostly of metals' grain boundaries, a new search in a cell of about twice the area changed the easiest direction's value by 0.15 eV on average (8% of the mean value), and by over 0.1 eV in 7 of 12, and the other direction's by 0.13 eV on average (6% of the mean value), and by over 0.1 eV in 3 of 11. One ordered boundary or interface at 0 K isn't a real one, which is more disordered and has many routes. ", "lab_check": "Too few measurements could be compared to pass or fail our migration barriers in conducting compounds. The mean error of r²SCAN was 1.56 eV for 3 loosely measured activation energies of guests in films of TiN (205% of their size, with all of ours too high). Such measurements disagree widely, and a film may have open gaps between its grains.", "clean_boundary": {"method": "r²SCAN", "crystal": "fluorite", "sigma": 11, "disorientation_deg": 50.48, "energy_J_m2": 0.734, "excess_volume_A": 0.31, "work_of_separation_J_m2": 2.15, "roomiest_hole_radius_A": 2.31, "roomiest_hole_radius_in_the_bulk_A": 2.33, "repeat_in_coincidence_cells": 1, "found_by": "A search of 2,707 trials on interatomic potentials, ranked by the learned PET-MAD, varied the grains' slide, the boundary's number of atoms and its repeat, at the crystal's composition. r²SCAN relaxed the lowest candidates, and this is the lowest of those that ended soundly, or the simplest that ties with it.", "parted_faces": "That work of separation is to the faces that its cut leaves. "}, "in_the_perfect_crystal": [{"defect": "Mg in place of Si, with one Si vacancy", "searched": {"PET-MAD": {"starts": 109, "forms": 11, "paths": 28}, "r²SCAN": {"forms": 4, "paths": 2}}, "forms": [{"form": "A", "Mg": {"neighbours_A": {"Ni": [2.45, 2.45, 2.45, 2.46], "Si": [2.69, 2.7, 2.7, 2.7, 2.7, 2.7]}, "next_atom_beyond_those_A": 3.81, "Voronoi_volume_A3": 14.9, "from_the_nearest_Si_site_A": 0.0, "Bader_charge_e": 1.61}, "emptiest_Si_site_before_it_was_emptied": {"neighbours_A": {"Ni": [2.33, 2.33, 2.33, 2.33], "Si": [2.69, 2.69, 2.69, 2.69, 2.69, 2.69]}, "next_atom_beyond_those_A": 3.81, "Voronoi_volume_A3": 14.0}, "nearest_atom_to_that_site_now_A": 2.42, "Mg_to_that_A": 4.66, "over_the_lowest_form_eV": {"r²SCAN": 0.0}}, {"form": "B", "Mg": {"neighbours_A": {"Ni": [2.42, 2.46, 2.46, 2.47], "Si": [2.69, 2.69, 2.69, 2.7, 2.71, 2.71]}, "next_atom_beyond_those_A": 3.8, "Voronoi_volume_A3": 14.9, "from_the_nearest_Si_site_A": 0.02, "Bader_charge_e": 1.61}, "emptiest_Si_site_before_it_was_emptied": {"neighbours_A": {"Ni": [2.33, 2.33, 2.33, 2.33], "Si": [2.69, 2.69, 2.69, 2.69, 2.69, 2.69]}, "next_atom_beyond_those_A": 3.81, "Voronoi_volume_A3": 14.0}, "nearest_atom_to_that_site_now_A": 2.39, "Mg_to_that_A": 3.79, "over_the_lowest_form_eV": {"r²SCAN": 0.12}}, {"form": "C", "Mg": {"neighbours_A": {"Ni": [2.42, 2.42, 2.59, 2.59], "Si": [2.71, 2.71, 2.71, 2.71, 2.95]}, "next_atom_beyond_those_A": 3.53, "Voronoi_volume_A3": 17.1, "from_the_nearest_Si_site_A": 0.3, "Bader_charge_e": 1.6}, "emptiest_Si_site_before_it_was_emptied": {"neighbours_A": {"Ni": [2.33, 2.33, 2.33, 2.33], "Si": [2.69, 2.69, 2.69, 2.69, 2.69, 2.69]}, "next_atom_beyond_those_A": 3.81, "Voronoi_volume_A3": 14.0}, "nearest_atom_to_that_site_now_A": 2.39, "Mg_to_that_A": 2.39, "over_the_lowest_form_eV": {"r²SCAN": 0.19}}], "main_hops": [{"hop": 1, "between_forms": ["C", "C"], "atoms_that_move_A": [["Mg", 2.1]], "Mg_at_the_top": {"neighbours_A": {"Ni": [2.29, 2.29]}, "next_atom_beyond_those_A": 2.97, "Voronoi_volume_A3": 18.4, "Bader_charge_e": 1.61}, "top_over_its_two_ends_eV": {"r²SCAN": [0.35, 0.35]}, "top_over_the_lowest_form_eV": {"r²SCAN": 0.54}}, {"hop": 2, "between_forms": ["B", "C"], "atoms_that_move_A": [["Si", 2.51]], "Si_at_the_top": {"neighbours_A": {"Ni": [2.12, 2.13]}, "next_atom_beyond_those_A": 2.79, "Voronoi_volume_A3": 17.7, "Bader_charge_e": 0.57}, "top_over_its_two_ends_eV": {"r²SCAN": [1.26, 1.19]}, "top_over_the_lowest_form_eV": {"r²SCAN": 1.38}}], "lowest_route_in_any_direction": {"hops_in_a_repeat": 10, "repeat_A": 5.38, "highest_hop": 2, "migration_barrier_eV": {"r²SCAN": 1.38, "PBEsol": 1.25, "RPBE": 1.2}}}], "at_the_boundary": [{"defect": "Mg in place of Si, with one Si vacancy", "searched": {"PET-MAD": {"starts": 538, "forms": 182, "paths": 424}, "r²SCAN": {"forms": 28, "paths": 18, "further_tops_looked_at": 11}}, "forms": [{"form": "A", "Mg": {"height_A": 0.0, "neighbours_A": {"Ni": [2.59, 2.71, 2.71, 2.77, 2.77], "Si": [2.75, 2.86, 2.9, 2.9, 2.95, 2.96, 3.21, 3.22]}, "next_atom_beyond_those_A": 3.91, "Voronoi_volume_A3": 18.2, "from_the_nearest_Si_site_A": 0.56, "Bader_charge_e": 1.63}, "emptiest_Si_site_before_it_was_emptied": {"height_A": 0.0, "neighbours_A": {"Ni": [2.37, 2.37, 2.4], "Si": [2.4, 2.45, 2.66, 2.66]}, "next_atom_beyond_those_A": 3.23, "Voronoi_volume_A3": 14.8}, "nearest_atom_to_that_site_now_A": 1.62, "Mg_to_that_A": 4.36, "host_atoms_well_off_their_sites": 3, "over_the_lowest_form_eV": {"r²SCAN": 0.0}}, {"form": "B", "Mg": {"height_A": 0.01, "neighbours_A": {"Ni": [2.61, 2.74, 2.74, 2.75, 2.77], "Si": [2.75, 2.87, 2.91, 2.93, 2.97, 2.98, 3.14, 3.22]}, "next_atom_beyond_those_A": 3.88, "Voronoi_volume_A3": 18.3, "from_the_nearest_Si_site_A": 0.61, "Bader_charge_e": 1.63}, "emptiest_Si_site_before_it_was_emptied": {"height_A": 1.33, "neighbours_A": {"Ni": [2.34, 2.35, 2.38, 2.41], "Si": [2.6, 2.66, 2.66, 2.74, 2.76]}, "next_atom_beyond_those_A": 3.23, "Voronoi_volume_A3": 14.8}, "nearest_atom_to_that_site_now_A": 2.17, "Mg_to_that_A": 4.63, "host_atoms_well_off_their_sites": 2, "over_the_lowest_form_eV": {"r²SCAN": 0.99}}, {"form": "C", "Mg": {"height_A": 0.06, "neighbours_A": {"Ni": [2.63, 2.73, 2.73, 2.83, 2.83], "Si": [2.79, 2.83, 2.87, 2.88, 2.96, 3.19, 3.31]}, "next_atom_beyond_those_A": 3.7, "Voronoi_volume_A3": 19.2, "from_the_nearest_Si_site_A": 0.62, "Bader_charge_e": 1.62}, "emptiest_Si_site_before_it_was_emptied": {"height_A": 1.33, "neighbours_A": {"Ni": [2.34, 2.35, 2.38, 2.41], "Si": [2.6, 2.66, 2.66, 2.74, 2.76]}, "next_atom_beyond_those_A": 3.23, "Voronoi_volume_A3": 14.8}, "nearest_atom_to_that_site_now_A": 2.34, "Mg_to_that_A": 2.78, "host_atoms_well_off_their_sites": 2, "over_the_lowest_form_eV": {"r²SCAN": 1.07}}, {"form": "D", "Mg": {"height_A": 0.06, "neighbours_A": {"Ni": [2.58, 2.72, 2.75, 2.79, 2.8], "Si": [2.71, 2.72, 2.89, 2.9, 2.9, 2.96, 3.11, 3.29]}, "next_atom_beyond_those_A": 3.83, "Voronoi_volume_A3": 17.2, "from_the_nearest_Si_site_A": 0.58, "Bader_charge_e": 1.62}, "emptiest_Si_site_before_it_was_emptied": {"height_A": 2.09, "neighbours_A": {"Ni": [2.33, 2.34, 2.36, 2.38], "Si": [2.54, 2.6, 2.71, 2.74, 2.76, 2.85]}, "next_atom_beyond_those_A": 3.77, "Voronoi_volume_A3": 14.1}, "nearest_atom_to_that_site_now_A": 2.23, "Mg_to_that_A": 3.95, "host_atoms_well_off_their_sites": 3, "over_the_lowest_form_eV": {"r²SCAN": 1.32}}, {"form": "E", "Mg": {"height_A": 1.3, "neighbours_A": {"Ni": [2.48, 2.5, 2.54, 2.66], "Si": [2.61, 2.64, 2.66, 2.75, 2.85]}, "next_atom_beyond_those_A": 3.5, "Voronoi_volume_A3": 17.1, "from_the_nearest_Si_site_A": 0.16, "Bader_charge_e": 1.59}, "emptiest_Si_site_before_it_was_emptied": {"height_A": 0.0, "neighbours_A": {"Ni": [2.37, 2.37, 2.4], "Si": [2.4, 2.45, 2.66, 2.66]}, "next_atom_beyond_those_A": 3.23, "Voronoi_volume_A3": 14.8}, "nearest_atom_to_that_site_now_A": 1.71, "Mg_to_that_A": 3.08, "host_atoms_well_off_their_sites": 1, "over_the_lowest_form_eV": {"r²SCAN": 1.35}}, {"form": "F", "Mg": {"height_A": 2.1, "neighbours_A": {"Ni": [2.46, 2.47, 2.47, 2.49], "Si": [2.6, 2.65, 2.7, 2.72, 2.73, 2.76]}, "next_atom_beyond_those_A": 3.72, "Voronoi_volume_A3": 15.0, "from_the_nearest_Si_site_A": 0.08, "Bader_charge_e": 1.6}, "emptiest_Si_site_before_it_was_emptied": {"height_A": 0.0, "neighbours_A": {"Ni": [2.37, 2.37, 2.4], "Si": [2.4, 2.45, 2.66, 2.66]}, "next_atom_beyond_those_A": 3.23, "Voronoi_volume_A3": 14.8}, "nearest_atom_to_that_site_now_A": 1.68, "Mg_to_that_A": 4.15, "host_atoms_well_off_their_sites": 1, "over_the_lowest_form_eV": {"r²SCAN": 1.5}}, {"form": "G", "Mg": {"height_A": 1.3, "neighbours_A": {"Ni": [2.5, 2.51, 2.51, 2.55], "Si": [2.66, 2.74, 2.74, 2.83, 2.91, 3.09]}, "next_atom_beyond_those_A": 3.33, "Voronoi_volume_A3": 16.5, "from_the_nearest_Si_site_A": 0.18, "Bader_charge_e": 1.6}, "emptiest_Si_site_before_it_was_emptied": {"height_A": 0.0, "neighbours_A": {"Ni": [2.29, 2.29, 2.5], "Si": [2.4, 2.45, 2.54, 2.54]}, "next_atom_beyond_those_A": 3.35, "Voronoi_volume_A3": 15.3}, "nearest_atom_to_that_site_now_A": 2.17, "Mg_to_that_A": 4.24, "over_the_lowest_form_eV": {"r²SCAN": 1.86}}, {"form": "H", "Mg": {"height_A": 0.74, "neighbours_A": {"Si": [2.58, 2.62, 2.65, 2.67, 2.7, 2.86, 3.08], "Ni": [2.6, 2.61, 2.74, 2.86, 2.89]}, "next_atom_beyond_those_A": 3.41, "Voronoi_volume_A3": 15.5, "from_the_nearest_Si_site_A": 1.7, "Bader_charge_e": 1.62}, "emptiest_Si_site_before_it_was_emptied": {"height_A": 2.09, "neighbours_A": {"Ni": [2.33, 2.34, 2.36, 2.38], "Si": [2.54, 2.6, 2.71, 2.74, 2.76, 2.85]}, "next_atom_beyond_those_A": 3.77, "Voronoi_volume_A3": 14.1}, "nearest_atom_to_that_site_now_A": 2.32, "Mg_to_that_A": 2.4, "host_atoms_well_off_their_sites": 1, "over_the_lowest_form_eV": {"r²SCAN": 2.49}}, {"form": "I", "Mg": {"height_A": 1.31, "neighbours_A": {"Ni": [2.49, 2.5, 2.5, 2.55], "Si": [2.67, 2.69, 2.7, 2.76, 2.83, 3.08]}, "next_atom_beyond_those_A": 3.42, "Voronoi_volume_A3": 16.1, "from_the_nearest_Si_site_A": 0.1, "Bader_charge_e": 1.6}, "emptiest_Si_site_before_it_was_emptied": {"height_A": 2.09, "neighbours_A": {"Ni": [2.33, 2.34, 2.36, 2.38], "Si": [2.54, 2.6, 2.71, 2.74, 2.76, 2.85]}, "next_atom_beyond_those_A": 3.77, "Voronoi_volume_A3": 14.1}, "nearest_atom_to_that_site_now_A": 2.31, "Mg_to_that_A": 4.24, "over_the_lowest_form_eV": {"r²SCAN": 2.58}}], "main_hops": [{"hop": 1, "between_forms": ["C", "E"], "atoms_that_move_A": [["Mg", 2.63], ["Si", 1.27], ["Si", 1.07], ["Si", 1.05]], "Mg_at_the_top": {"height_A": 0.32, "neighbours_A": {"Ni": [2.46, 2.7, 2.73, 2.95, 3.17], "Si": [2.52, 2.66, 2.69, 2.76, 2.99, 3.04, 3.18]}, "next_atom_beyond_those_A": 3.56, "Voronoi_volume_A3": 17.1, "Bader_charge_e": 1.62}, "top_over_its_two_ends_eV": {"r²SCAN": [0.86, 0.59]}, "top_over_the_lowest_form_eV": {"r²SCAN": 1.94}}, {"hop": 2, "between_forms": ["D", "B"], "atoms_that_move_A": [["Si", 2.46]], "Si_at_the_top": {"height_A": 1.36, "neighbours_A": {"Ni": [2.17, 2.2]}, "next_atom_beyond_those_A": 2.54, "Voronoi_volume_A3": 18.1, "Bader_charge_e": 0.5}, "top_over_its_two_ends_eV": {"r²SCAN": [0.86, 1.19]}, "top_over_the_lowest_form_eV": {"r²SCAN": 2.18}}, {"hop": 3, "between_forms": ["one that isn't listed", "one that isn't listed"], "atoms_that_move_A": [["Si", 2.46]], "Si_at_the_top": {"height_A": 1.36, "neighbours_A": {"Ni": [2.17, 2.2]}, "next_atom_beyond_those_A": 2.54, "Voronoi_volume_A3": 18.1, "Bader_charge_e": 0.5}, "top_over_the_lowest_form_eV": {"r²SCAN": 2.18}}, {"hop": 4, "between_forms": ["H", "F"], "atoms_that_move_A": [["Mg", 2.34]], "Mg_at_the_top": {"height_A": 1.4, "neighbours_A": {"Ni": [2.35, 2.41, 2.46], "Si": [2.42, 2.47, 2.51]}, "next_atom_beyond_those_A": 2.87, "Voronoi_volume_A3": 16.2, "Bader_charge_e": 1.6}, "top_over_its_two_ends_eV": {"r²SCAN": [0.49, 1.48]}, "top_over_the_lowest_form_eV": {"r²SCAN": 2.98}}, {"hop": 5, "between_forms": ["one that isn't listed", "I"], "atoms_that_move_A": [["Si", 2.46], ["Si", 0.86]], "Si_at_the_top": {"height_A": 1.32, "neighbours_A": {"Ni": [2.19, 2.23]}, "next_atom_beyond_those_A": 2.66, "Voronoi_volume_A3": 18.3, "Bader_charge_e": 0.37}, "top_over_the_lowest_form_eV": {"r²SCAN": 3.04}}, {"hop": 6, "between_forms": ["one that isn't listed", "one that isn't listed"], "atoms_that_move_A": [["Si", 2.51]], "Si_at_the_top": {"height_A": 1.98, "neighbours_A": {"Ni": [2.25, 2.32, 2.63], "Si": [2.47, 2.62], "Mg": [2.66]}, "next_atom_beyond_those_A": 2.91, "Voronoi_volume_A3": 16.9, "Bader_charge_e": 0.1}, "top_over_the_lowest_form_eV": {"r²SCAN": 3.08}}, {"hop": 7, "between_forms": ["G", "I"], "atoms_that_move_A": [["Si", 2.19]], "Si_at_the_top": {"height_A": 0.85, "neighbours_A": {"Ni": [2.21, 2.24]}, "next_atom_beyond_those_A": 2.58, "Voronoi_volume_A3": 17.0, "Bader_charge_e": 0.44}, "top_over_its_two_ends_eV": {"r²SCAN": [1.23, 0.51]}, "top_over_the_lowest_form_eV": {"r²SCAN": 3.1}}], "lowest_route_along_[1-10]": {"hops_in_a_repeat": 13, "repeat_A": {"[1-10]": 3.81, "[33-2]": 0.0}, "highest_hop": 3, "migration_barrier_eV": {"r²SCAN": 2.18, "PBEsol": 2.09, "RPBE": 1.97}}, "lowest_route_along_[33-2]": {"hops_in_a_repeat": 22, "repeat_A": {"[1-10]": 5.71, "[33-2]": 6.32}, "highest_hop": 7, "migration_barrier_eV": {"r²SCAN": 3.1, "PBEsol": 2.75, "RPBE": 2.58}}}], "result": {"in the perfect crystal": {"migration_barrier_eV": {"r²SCAN": 1.38, "PBEsol": 1.25, "RPBE": 1.2}}, "along [1-10]": {"migration_barrier_eV": {"r²SCAN": 2.18, "PBEsol": 2.09, "RPBE": 1.97}}, "along [33-2]": {"migration_barrier_eV": {"r²SCAN": 3.1, "PBEsol": 2.75, "RPBE": 2.58}}, "segregation_energy_eV_negative_if_bound": {"r²SCAN": -1.13, "PBEsol": -1.28, "RPBE": -1.35}, "easiest_top_over_the_lowest_state_in_the_perfect_crystal_eV": {"r²SCAN": 1.05, "PBEsol": 0.8, "RPBE": 0.62}, "easiest_direction_less_the_perfect_crystal_eV": {"r²SCAN": 0.8, "PBEsol": 0.84, "RPBE": 0.78}, "agreement": "The methods agree on the sign. In r²SCAN, PBEsol and RPBE the migration barrier is higher along the boundary. They span 0.06 eV, or 7% of the largest.", "with_the_segregation_energy_counted": {"about": "That difference plus the segregation energy is the change in the activation energy of the flux that this defect carries, while it's dilute and in equilibrium with the perfect crystal. A strongly bound one soon fills its sites, and then gains less. Another defect may carry more.", "easiest_direction_less_the_perfect_crystal_eV": {"r²SCAN": -0.33, "PBEsol": -0.44, "RPBE": -0.58}, "agreement": "The methods agree on the sign. In r²SCAN, PBEsol and RPBE that flux has a lower activation energy along the boundary. They span 0.25 eV, or 43% of the largest."}, "log10_rates": {"about": "The common logarithm of (kT/h) exp(−E/kT), per second, with that migration barrier as E. The prefactor is assumed, and entropies and correlation are left out, so it may be off by a few powers of ten. It's for a defect that is already there.", "at_100_C": {"easiest direction": {"r²SCAN": -16.6, "PBEsol": -15.3, "RPBE": -13.7, "spread": 2.9}, "perfect crystal": {"r²SCAN": -5.7, "PBEsol": -4.0, "RPBE": -3.3, "spread": 2.4}}, "at_400_C": {"easiest direction": {"r²SCAN": -3.2, "PBEsol": -2.5, "RPBE": -1.6, "spread": 1.6}, "perfect crystal": {"r²SCAN": 2.8, "PBEsol": 3.8, "RPBE": 4.2, "spread": 1.4}}}}, "structures": {"of": "Mg in place of Si, with one Si vacancy, at the boundary, relaxed in r²SCAN", "cell_A": [[5.7128, -6.3158, 0.0], [5.7128, 6.3158, 0.0], [0.0, 0.0, 23.3645]], "boundary_at_z_A": 11.68, "symbols": "Ni Ni Ni Ni Ni Ni Ni Ni Ni Si Si Si Si Si Si Si Si Si Si Si Si Ni Ni Ni Ni Ni Ni Ni Ni Ni Ni Ni Ni Ni Ni Ni Ni Ni Ni Ni Ni Ni Ni Ni Ni Ni Ni Ni Ni Ni Ni Ni Ni Ni Si Si Si Si Si Si Si Si Si Si Si Si Si Si Si Si Si Si Si Si Si Si Si Si Si Si Si Si Si Si Si Si Si Si Si Si Si Si Si Si Si Si Si Si Si Si Si Si Si Si Si Si Si Si Si Si Si Si Si Si Si Si Si Si Si Si Si Si Si Si Mg", "lowest_form_A": [[1.74, 0.5, 0.0], [1.96, 3.96, 1.94], [1.96, 3.96, 21.42], [5.55, 0.5, 0.0], [5.77, 3.96, 1.94], [5.77, 3.96, 21.42], [9.36, 0.5, 0.0], [9.58, 3.96, 1.94], [9.58, 3.96, 21.42], [1.29, 2.95, 0.0], [3.23, 4.45, 0.0], [5.58, 6.23, 1.33], [5.58, 6.23, 22.03], [5.1, 2.95, 0.0], [7.04, 4.45, 0.0], [9.38, 6.23, 1.33], [9.38, 6.23, 22.03], [8.91, 2.95, 0.0], [10.85, 4.45, 0.0], [13.19, 6.23, 1.33], [13.19, 6.23, 22.03], [3.79, 1.08, 3.35], [3.81, 4.6, 5.15], [1.9, 1.72, 6.54], [1.9, 5.25, 8.34], [3.78, 2.38, 9.74], [3.79, 5.88, 11.68], [3.77, 2.38, 13.63], [1.9, 5.25, 15.03], [1.9, 1.72, 16.83], [3.81, 4.6, 18.22], [3.79, 1.08, 20.01], [7.6, 1.08, 3.36], [7.61, 4.6, 5.14], [5.7, 1.71, 6.55], [5.7, 5.21, 8.34], [7.62, 2.33, 9.79], [7.54, 5.68, 11.68], [7.61, 2.33, 13.58], [5.7, 5.21, 15.03], [5.7, 1.71, 16.81], [7.61, 4.6, 18.22], [7.6, 1.08, 20.01], [11.4, 1.08, 3.35], [11.42, 4.6, 5.15], [9.51, 1.72, 6.55], [9.51, 5.22, 8.34], [11.49, 2.36, 9.68], [11.34, 5.61, 11.68], [11.49, 2.36, 13.69], [9.5, 5.22, 15.03], [9.5, 1.72, 16.82], [11.42, 4.6, 18.21], [11.4, 1.08, 20.01], [1.86, 1.62, 2.09], [3.84, 3.44, 3.07], [1.9, 5.13, 3.87], [1.89, 0.53, 4.57], [3.8, 2.29, 5.37], [1.91, 4.04, 6.34], [3.81, 5.78, 7.13], [3.8, 1.18, 7.84], [1.92, 2.92, 8.62], [3.79, 4.72, 9.65], [-0.01, 0.14, 10.39], [4.41, 3.37, 11.68], [-0.01, 0.14, 12.98], [3.78, 4.72, 13.72], [1.92, 2.92, 14.75], [3.79, 1.18, 15.52], [3.81, 5.78, 16.23], [1.91, 4.03, 17.03], [3.8, 2.29, 18.0], [1.89, 0.53, 18.79], [1.9, 5.13, 19.49], [3.84, 3.44, 20.29], [1.86, 1.62, 21.27], [5.67, 1.62, 2.09], [7.64, 3.44, 3.07], [5.71, 5.13, 3.87], [5.7, 0.54, 4.58], [7.6, 2.29, 5.37], [5.71, 4.02, 6.34], [7.61, 5.77, 7.14], [7.6, 1.19, 7.84], [5.71, 2.87, 8.66], [7.61, 4.68, 9.62], [3.77, 0.1, 10.42], [6.83, 3.39, 11.68], [3.77, 0.1, 12.94], [7.61, 4.67, 13.74], [5.7, 2.87, 14.71], [7.6, 1.19, 15.52], [7.6, 5.77, 16.23], [5.71, 4.02, 17.02], [7.6, 2.29, 17.99], [5.7, 0.53, 18.78], [5.71, 5.13, 19.49], [7.64, 3.44, 20.29], [5.67, 1.62, 21.27], [9.48, 1.62, 2.1], [11.45, 3.44, 3.07], [9.52, 5.13, 3.87], [9.51, 0.54, 4.58], [11.41, 2.29, 5.37], [9.52, 4.03, 6.34], [11.41, 5.78, 7.14], [11.42, 1.16, 7.81], [9.52, 2.87, 8.66], [11.4, 4.66, 9.59], [7.51, 0.04, 10.41], [8.94, 1.88, 11.68], [10.93, 3.24, 11.68], [7.5, 0.04, 12.96], [11.4, 4.65, 13.77], [9.51, 2.87, 14.71], [11.42, 1.16, 15.56], [11.41, 5.78, 16.23], [9.51, 4.03, 17.02], [11.41, 2.29, 18.0], [9.51, 0.53, 18.78], [9.52, 5.13, 19.49], [11.45, 3.44, 20.29], [9.48, 1.62, 21.27], [1.93, 1.95, 11.68]], "top_of_the_easiest_route_A": [[1.74, 0.5, 0.0], [1.96, 3.96, 1.94], [1.96, 3.96, 21.42], [5.55, 0.5, 0.0], [5.77, 3.96, 1.94], [5.77, 3.96, 21.42], [9.36, 0.5, 0.0], [9.58, 3.96, 1.94], [9.58, 3.96, 21.42], [1.29, 2.95, 0.0], [3.23, 4.45, 0.0], [5.58, 6.23, 1.33], [5.58, 6.23, 22.03], [5.1, 2.95, 0.0], [7.04, 4.45, 0.0], [9.38, 6.23, 1.33], [9.38, 6.23, 22.03], [8.91, 2.95, 0.0], [10.85, 4.45, 0.0], [13.19, 6.23, 1.33], [13.19, 6.23, 22.03], [3.78, 1.09, 3.35], [3.8, 4.6, 5.13], [1.86, 1.7, 6.52], [1.84, 5.18, 8.26], [3.78, 2.27, 9.73], [3.94, 5.89, 11.8], [3.79, 2.43, 13.63], [1.92, 5.26, 15.07], [1.9, 1.74, 16.84], [3.82, 4.62, 18.24], [3.79, 1.1, 20.02], [7.59, 1.08, 3.35], [7.61, 4.58, 5.11], [5.66, 1.71, 6.53], [5.76, 5.23, 8.28], [7.58, 2.38, 9.65], [7.63, 5.64, 11.7], [7.61, 2.38, 13.74], [5.74, 5.26, 15.08], [5.7, 1.74, 16.84], [7.63, 4.62, 18.24], [7.6, 1.09, 20.02], [11.39, 1.08, 3.35], [11.41, 4.59, 5.12], [9.49, 1.71, 6.53], [9.5, 5.21, 8.32], [11.37, 2.32, 9.72], [11.36, 5.78, 11.68], [11.49, 2.43, 13.68], [9.54, 5.27, 15.06], [9.52, 1.75, 16.85], [11.43, 4.62, 18.24], [11.41, 1.1, 20.02], [1.85, 1.62, 2.09], [3.83, 3.44, 3.06], [1.89, 5.13, 3.86], [1.88, 0.52, 4.56], [3.77, 2.29, 5.35], [1.89, 4.0, 6.3], [3.79, 5.74, 7.18], [3.76, 1.17, 7.79], [1.88, 2.85, 8.63], [0.02, 0.03, 10.38], [4.12, 3.5, 11.64], [0.09, 0.16, 13.04], [3.84, 4.76, 13.82], [1.93, 2.94, 14.76], [3.81, 1.22, 15.54], [3.82, 5.81, 16.27], [1.91, 4.05, 17.05], [3.8, 2.31, 18.02], [1.9, 0.55, 18.8], [1.91, 5.14, 19.51], [3.84, 3.44, 20.31], [1.87, 1.63, 21.28], [5.67, 1.63, 2.09], [7.64, 3.42, 3.05], [5.7, 5.13, 3.86], [5.68, 0.53, 4.57], [7.58, 2.28, 5.36], [5.69, 4.03, 6.31], [7.61, 5.76, 7.09], [7.57, 1.12, 7.8], [5.64, 2.91, 8.59], [7.58, 4.69, 9.57], [3.75, 0.04, 10.38], [5.74, 1.73, 10.93], [7.59, 3.28, 11.71], [3.79, 0.13, 13.01], [7.63, 4.69, 13.82], [5.7, 2.92, 14.76], [7.62, 1.19, 15.59], [7.64, 5.8, 16.27], [5.73, 4.05, 17.06], [7.61, 2.31, 18.02], [5.7, 0.55, 18.8], [5.72, 5.14, 19.51], [7.65, 3.44, 20.31], [5.67, 1.63, 21.28], [9.47, 1.62, 2.1], [11.45, 3.43, 3.06], [9.51, 5.13, 3.85], [9.49, 0.52, 4.58], [11.39, 2.28, 5.35], [9.51, 4.03, 6.3], [11.4, 5.77, 7.1], [11.39, 1.14, 7.8], [9.49, 2.86, 8.57], [11.42, 4.68, 9.59], [8.32, -1.27, 10.32], [9.42, 1.73, 10.96], [11.06, 3.4, 11.7], [7.62, 0.15, 12.94], [11.45, 4.76, 13.79], [9.54, 2.91, 14.75], [11.43, 1.22, 15.56], [11.44, 5.81, 16.26], [9.53, 4.05, 17.04], [11.43, 2.31, 18.02], [9.51, 0.55, 18.8], [9.53, 5.14, 19.51], [11.46, 3.44, 20.3], [9.48, 1.63, 21.28], [1.9, 1.91, 11.66]]}, "run_times": ["search for forms and paths on the learned potential PET-MAD (125 atoms): 5,743 s on 16 vCPUs (AMD EPYC).", "r²SCAN relaxations of forms, paths and saddles in the DFT code, 15 runs (125 atoms): 10 to 139 s each on one H100.", "force constants on the learned potential PET-MAD, from which DFT's optimiser starts, 12 runs (125 atoms): 35 to 220 s each on 8 vCPUs (AMD EPYC, Intel Xeon).", "search for forms and paths on the learned potential PET-MAD, 14 runs (95 to 125 atoms): 2 to 1,590 s each on 8 vCPUs (AMD EPYC, Intel Xeon).", "r²SCAN single point, with a search for lower electronic states, in the DFT code, 16 runs (125 atoms): 30 to 48 s each on one H100.", "PBEsol stresses of the perfect crystal, for its lattice, in the DFT code (3 atoms): 6 s on 16 vCPUs (AMD EPYC).", "PBEsol single point, with a search for lower electronic states, in the DFT code, 9 runs (95 to 126 atoms): 212 to 489 s each on 8 vCPUs (AMD EPYC, AMD EPYC 9755).", "RPBE stresses of the perfect crystal, for its lattice, in the DFT code (3 atoms): 6 s on 16 vCPUs (AMD EPYC).", "RPBE single point, with a search for lower electronic states, in the DFT code, 9 runs (95 to 126 atoms): 197 to 516 s each on 8 vCPUs (AMD EPYC, AMD EPYC 9755).", "r²SCAN single point, with a search for lower electronic states, in the DFT code (126 atoms): 26 s on one H200.", "r²SCAN relaxations of forms, paths and saddles in the DFT code, 5 runs (95 atoms): 194 to 307 s each on 8 vCPUs (AMD EPYC 9755).", "r²SCAN single point, with a search for lower electronic states, in the DFT code, 6 runs (95 to 96 atoms): 488 to 609 s each on 8 vCPUs (AMD EPYC, AMD EPYC 9755)."]}